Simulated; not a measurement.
{"material": "Pnma PtSi(101) on I4₁/amd HfSiO₄(101)", "family": "metals on semiconductors and insulators", "design": {"substrate": "HfSiO4", "film": "PtSi", "fit": 1}, "method": "One abrupt interface between two stoichiometric slabs in vacuum, at 0 K, with the film strained to the substrate. Indices are on the axes of each space group's standard setting. Each crystal was relaxed beforehand in r²SCAN+rVV10 in VASP. The learned potential PET-MAD ranked its faces and endings, and with D3 chose the arrangement, and but for magnetic metals and some other magnets set the film's thinning and inner displacements and each slab's far face, which DFT holds as they are. r²SCAN+rVV10 in our DFT code (PAW, 480 eV, dipole correction) relaxed up to 6 Å on each side of the interface, and the same atoms of each slab alone, for up to three pairs of endings. The values are those of the pair with the highest work of separation less the cost of its two cuts, which is the potential's less what the bare slabs gain in DFT. Band edges are those of the unstrained bulk crystals in HSE06, plus any spin–orbit shift from r²SCAN in VASP, lined up by the atoms' potentials in each slab's middle, and followed to the interface along any field there.", "check_against_measurements": {"summary": "The barriers were compared with published measurements on 249 pairs, whatever face was measured and with a pair's two barriers related by its measured gap, and were 0.45 eV off for electrons and 0.53 for holes (root mean square), with the largest misses on wide gaps. Their differences between two substrates under one metal beat predicting none, though for electrons only narrowly without the gaps of over 5 eV, but those between two metals on one substrate didn't: they were 0.44 eV off against 0.38, though 70% of those measured at 0.2 eV or more had the right sign. The works were compared with those of 62 pairs, mostly from liquid drops on ceramics or glass and then raised by 28% (the median by which the solid metals' calculated surface energies exceed their liquids' measured surface tensions), and were 0.76 J/m² too high on average, most of all on nitrides, SiC and diamond, and their differences were worse than predicting none (1.04 against 0.54 J/m²). The dipole is unchecked. Where two metals' barriers were calculated to differ by 0.65 eV or more, the measured difference was typically a third of that, so a ranking of metals is the calculation's, and may not hold in real contacts. The 25 electron barriers that were calculated at 0.6 eV or less, with 1.5 eV or more for holes, were 0.5 eV too low on average. About a fifth of the library was added after this comparison: most of its magnets, ordered alloys and semimetals, every crystal of over 24 atoms, and those with Pr, Nd or a noble gas. Eleven electron barriers with those metals, seven of them Cr's, were then 0.77 eV off, or 0.43 without Cr on BN, which was 2.2 eV too low. Three more were stopped unfinished.", "properties": {"electron barrier": {"bar": "missed, with an error in a change of substrate of 0.63 eV, against a bar of 0.40 and 1.31 for predicting no change", "least_change_taken_as_resolved": "0.65 eV"}, "hole barrier": {"bar": "missed, with an error in a change of substrate of 0.80 eV, against a bar of 0.40 and 1.71 for predicting no change", "least_change_taken_as_resolved": "0.8 eV"}}, "failed": {"a barrier's change between two metals on one substrate": "an error of 0.44 eV, against a bar of 0.40 and 0.38 for predicting no change", "work of separation": "an error in a change of 1.04 J/m², against a bar of 0.45 and 0.54 for predicting no change"}}, "known_limit": "Against measurements of liquid metals on crystals with a gap, this method's works of separation did worse than predicting no change. They are those of ideal, clean faces, and can be many times the measured ones, above all on diamond, SiC and nitrides.", "warnings": ["Nothing tests how far the two crystals would react in time, or whether this interface could be grown. Other faces, endings or oxygen contents can give very different values."], "substrate": {"formula": "HfSiO4", "space_group": "I4_1/amd", "lattice_lengths_A": [6.557, 6.557, 5.963], "face": "(101)", "cells_in_the_ending": 1, "outer_planes_before_relaxing": "Hf, O₃ at 0.4 Å, SiO at 1.1 Å, SiO at 2.2 Å", "on_the_relaxed_bare_face": "each element's outermost atom lies at a depth of 0.0 Å for O, 0.2 Å for Hf and 0.8 Å for Si", "hse06_gap_eV": 7.29, "r2scan_rvv10_gap_without_spin_orbit_coupling_eV": 6.06, "spin_orbit_coupling_included": true, "bare_ionisation_energy_eV": 7.26, "bare_electron_affinity_eV": -0.03}, "film": {"formula": "PtSi", "space_group": "Pnma", "lattice_lengths_A": [5.611, 3.606, 5.932], "face": "(101)", "cells_in_the_ending": 1, "outer_planes_before_relaxing": "Pt₂Si, Si at 0.9 Å, Si at 1.7 Å, Pt₂Si at 2.5 Å", "on_the_relaxed_bare_face": "each element's outermost atom lies at a depth of 0.0 Å for Si and 0.5 Å for Pt", "note": "The lattice lengths are the unstrained crystal's, and the bare levels the strained film's.", "bare_work_function_eV": 5.08}, "fit": "3 cells of PtSi(101) on 3 of HfSiO₄(101), with [1-1-1] along [10-1], in 87.2 Å² and 252 atoms; the film is strained by −0.2% and −1.1% in the plane and +0.6% along its normal", "values": {"electron_barrier_eV": 4.33, "hole_barrier_eV": 2.96, "work_of_separation_J_per_m2": 1.18, "shortest_distance_across_A": 1.7, "interface_dipole_eV": 0.78}, "standard_errors": {}, "definitions": {"electron_barrier_eV": "The substrate's conduction edge less the Fermi level.", "hole_barrier_eV": "The Fermi level less the substrate's valence edge.", "work_of_separation_J_per_m2": "The energy to part the interface into two relaxed slabs, with the film still strained.", "shortest_distance_across_A": "The shortest distance between an atom of the substrate and one of the film.", "interface_dipole_eV": "How far joining raises the film's levels against the substrate's, from where a common vacuum level puts them."}, "search": ["the learned potential PET-MAD, with D3's dispersion, relaxed 32 placings, and has a work of separation of 1.14 J/m² for this one", "HfSiO₄ ends, before relaxing and in one cell of its face, in Hf, O₃ at 0.4 Å, SiO at 1.1 Å, SiO at 2.2 Å", "PtSi ends, before relaxing and in one cell of its face, in Pt₂Si, Si at 0.9 Å, Si at 1.7 Å, Pt₂Si at 2.5 Å"], "other_endings": [], "bonding": "shortest distance across 1.70 Å (Si–O, the film's atom first); contacts within 1.17 times their covalent radii and 0.7 Å of both atoms' shortest: Si–O 1.1 per nm² at 1.70 Å, Pt–Hf 3.4 per nm² at 2.71–3.04 Å, Si–Hf 2.3 per nm² at 3.14–3.20 Å", "structure": {"cell_A": [[7.125, 5.271, 0.0], [-9.412, 5.271, 0.0], [0.0, 0.0, 48.0]], "symbols": "Hf O O O O Si Si O O O O Hf Hf O O O O Si Si O O O O Hf Hf O O O O Si Si O O O O Hf Hf O O O O Si Si O O O O Hf Hf O O O O Si Si O O O O Hf Hf O O O O Si Si O O O O Hf Hf O O O O Si Si O O O O Hf Hf O O O O Si Si O O O O Hf Hf O O O O Si Si O O O O Hf Hf O O O O Si Si O O O O Hf Hf O O O O Si Si O O O O Hf Hf O O O O Si Si O O O O Hf Hf O O O O Si Si O O O O Hf Hf O O O O Si Si O O O O Hf Hf O O O O Si Si O O O O Hf Pt Pt Si Si Si Si Pt Pt Pt Pt Si Si Si Si Pt Pt Pt Pt Si Si Si Si Pt Pt Pt Pt Si Si Si Si Pt Pt Pt Pt Si Si Si Si Pt Pt Pt Pt Si Si Si Si Pt Pt Pt Pt Si Si Si Si Pt Pt Pt Pt Si Si Si Si Pt Pt Pt Pt Si Si Si Si Pt Pt", "substrate_atoms": 180, "positions_from_the_learned_potential_A": [[0.6, 8.6, 7.36], [-7.89, 4.77, 7.19], [1.58, 6.87, 7.2], [-1.02, 7.4, 7.65], [-4.96, 4.49, 8.01], [-3.62, 5.48, 7.94], [-0.95, 7.46, 9.23], [0.39, 8.45, 9.38], [-3.5, 5.57, 9.61], [-2.21, 8.04, 10.04], [-0.76, 6.08, 10.04], [-5.21, 4.31, 10.33], [-2.51, 6.3, 11.4], [1.57, 7.81, 11.75], [-7.0, 4.49, 11.75], [-4.25, 5.02, 12.02], [-1.04, 7.39, 12.51], [0.26, 8.35, 12.53], [-4.11, 5.12, 13.63], [-2.8, 6.08, 13.65], [0.4, 8.45, 14.14], [0.1, 5.66, 14.43], [-2.35, 8.98, 14.43], [-1.35, 7.16, 14.73], [-5.72, 3.93, 15.83], [-1.66, 5.42, 16.14], [-3.1, 7.37, 16.14], [-0.35, 7.9, 16.43], [-4.27, 5.0, 16.92], [-2.96, 5.96, 16.94], [-0.21, 8.0, 18.04], [-6.03, 3.7, 18.06], [-2.82, 6.07, 18.55], [-1.51, 8.55, 18.84], [-0.07, 6.6, 18.84], [-4.58, 4.77, 19.14], [-1.82, 6.81, 20.25], [-4.88, 3.03, 20.55], [-6.33, 4.99, 20.55], [-3.57, 5.51, 20.84], [-0.37, 7.89, 21.33], [-6.19, 3.58, 21.35], [-3.43, 5.62, 22.45], [-2.13, 6.58, 22.47], [-6.05, 3.67, 22.97], [0.77, 6.15, 23.23], [-1.68, 9.48, 23.23], [-0.66, 7.66, 23.56], [-5.06, 4.4, 24.65], [-1.0, 5.91, 24.93], [-2.38, 7.91, 24.96], [0.43, 8.29, 25.33], [-3.62, 5.58, 25.63], [-2.26, 6.51, 25.74], [0.53, 8.46, 26.97], [-5.35, 4.26, 26.95], [-2.19, 6.57, 27.33], [-0.85, 9.03, 27.55], [0.84, 7.2, 27.94], [-3.8, 5.39, 27.74], [-4.91, 8.6, 7.36], [3.13, 4.77, 7.19], [-3.93, 6.87, 7.2], [-6.54, 7.4, 7.65], [6.06, 4.49, 8.01], [-9.13, 5.48, 7.94], [2.95, 2.19, 9.23], [4.29, 3.17, 9.38], [0.4, 0.3, 9.61], [1.69, 2.77, 10.04], [-6.28, 6.08, 10.04], [5.82, 4.31, 10.33], [1.39, 1.03, 11.4], [-3.94, 7.81, 11.75], [4.03, 4.49, 11.75], [6.78, 5.02, 12.02], [-6.55, 7.39, 12.51], [4.16, 3.08, 12.53], [6.92, 5.12, 13.63], [1.1, 0.81, 13.65], [4.3, 3.18, 14.14], [-5.41, 5.66, 14.43], [1.55, 3.71, 14.43], [2.55, 1.89, 14.73], [5.31, 3.93, 15.83], [-7.17, 5.42, 16.14], [0.8, 2.1, 16.14], [3.55, 2.63, 16.43], [-2.65, 10.27, 16.92], [0.94, 0.69, 16.94], [3.69, 2.73, 18.04], [5.0, 3.7, 18.06], [1.08, 0.8, 18.55], [2.39, 3.28, 18.84], [-5.58, 6.6, 18.84], [6.45, 4.77, 19.14], [2.08, 1.54, 20.25], [-3.27, 8.31, 20.55], [4.7, 4.99, 20.55], [0.33, 0.24, 20.84], [-5.88, 7.89, 21.33], [4.84, 3.58, 21.35], [0.47, 0.35, 22.45], [1.77, 1.31, 22.47], [-4.45, 8.94, 22.97], [-4.75, 6.15, 23.23], [2.23, 4.22, 23.25], [-6.18, 7.65, 23.57], [5.93, 4.4, 24.64], [-6.52, 5.89, 24.93], [1.51, 2.64, 24.98], [-5.17, 8.32, 25.35], [0.27, 0.3, 25.58], [1.63, 1.21, 25.74], [4.32, 3.21, 27.0], [5.64, 4.21, 26.94], [-7.69, 6.48, 27.34], [3.03, 3.87, 27.69], [-4.85, 7.14, 27.89], [-2.13, 10.45, 27.65], [-1.01, 3.33, 7.36], [-2.38, 4.77, 7.19], [-0.03, 1.6, 7.2], [-2.64, 2.13, 7.65], [0.55, 4.49, 8.01], [1.89, 5.48, 7.94], [-2.56, 2.19, 9.23], [-1.22, 3.17, 9.38], [2.02, 5.57, 9.61], [-3.82, 2.77, 10.04], [4.75, 6.08, 10.04], [0.31, 4.31, 10.33], [3.0, 6.3, 11.4], [-0.04, 2.54, 11.75], [-1.49, 4.49, 11.75], [1.27, 5.02, 12.02], [-2.65, 2.11, 12.51], [-1.35, 3.08, 12.53], [1.41, 5.12, 13.63], [2.71, 6.08, 13.65], [-1.21, 3.18, 14.14], [5.61, 5.66, 14.43], [-3.97, 3.71, 14.43], [-2.96, 1.89, 14.73], [-0.21, 3.93, 15.83], [3.85, 5.42, 16.14], [2.41, 7.37, 16.14], [-1.96, 2.63, 16.43], [1.25, 5.0, 16.92], [2.55, 5.96, 16.94], [-1.82, 2.73, 18.04], [-0.51, 3.7, 18.06], [2.69, 6.07, 18.55], [-3.12, 3.28, 18.84], [-1.68, 1.33, 18.84], [0.94, 4.77, 19.14], [3.69, 6.81, 20.25], [0.63, 3.03, 20.55], [-0.81, 4.99, 20.55], [1.94, 5.51, 20.84], [-1.98, 2.61, 21.33], [-0.68, 3.58, 21.35], [2.08, 5.62, 22.45], [3.38, 6.58, 22.47], [-0.54, 3.67, 22.97], [-0.86, 0.87, 23.21], [-3.29, 4.21, 23.24], [-2.28, 2.38, 23.56], [0.47, 4.43, 24.64], [4.52, 5.91, 24.96], [-3.97, 2.64, 25.02], [-1.22, 3.07, 25.31], [1.91, 5.59, 25.69], [3.28, 6.5, 25.82], [-1.15, 3.31, 26.91], [0.15, 4.3, 26.92], [3.39, 6.5, 27.42], [-2.46, 3.88, 27.61], [-0.81, 1.95, 27.81], [1.71, 5.34, 27.8], [-3.11, 4.75, 40.69], [0.48, 7.43, 40.66], [-2.32, 2.49, 40.81], [-0.68, 5.39, 40.11], [-1.22, 8.08, 39.21], [-3.55, 3.98, 38.55], [-2.35, 6.09, 38.27], [-2.75, 1.74, 38.25], [-1.18, 8.15, 36.74], [-1.58, 3.76, 36.69], [-0.41, 5.85, 36.56], [-2.75, 1.73, 35.87], [-3.29, 4.39, 35.09], [-1.66, 7.31, 34.38], [2.66, 7.61, 34.27], [-0.92, 5.02, 34.24], [-3.31, 4.33, 32.69], [0.27, 7.04, 32.69], [-2.45, 2.1, 32.43], [-0.84, 5.0, 31.79], [-1.45, 7.84, 30.74], [-3.75, 3.54, 30.3], [-2.59, 5.72, 30.37], [4.31, 6.6, 30.27], [-6.25, 6.51, 40.69], [-2.66, 9.19, 40.66], [-5.46, 4.25, 40.81], [-3.82, 7.14, 40.11], [5.06, 4.56, 39.21], [-6.68, 5.74, 38.55], [-5.49, 7.84, 38.27], [-5.88, 3.5, 38.25], [5.1, 4.64, 36.74], [-4.72, 5.52, 36.69], [-3.54, 7.61, 36.56], [-5.89, 3.49, 35.87], [-6.43, 6.14, 35.09], [4.63, 3.79, 34.41], [-0.5, 9.39, 34.25], [-4.01, 6.78, 34.19], [-6.35, 6.1, 32.68], [-2.85, 8.82, 32.62], [-5.66, 3.84, 32.32], [-4.09, 6.86, 31.7], [4.79, 4.17, 30.87], [-7.1, 5.34, 30.27], [-5.82, 7.46, 30.18], [0.98, 8.35, 30.17], [0.03, 3.0, 40.69], [3.62, 5.67, 40.66], [0.82, 0.74, 40.81], [2.45, 3.63, 40.11], [1.92, 6.32, 39.21], [-0.41, 2.22, 38.55], [0.79, 4.33, 38.27], [-9.02, 5.25, 38.25], [1.96, 6.39, 36.74], [1.56, 2.01, 36.69], [2.73, 4.09, 36.56], [-9.03, 5.25, 35.87], [-0.15, 2.63, 35.09], [1.47, 5.52, 34.39], [5.78, 5.87, 34.25], [2.3, 3.22, 34.21], [-0.12, 2.67, 32.76], [3.38, 5.3, 32.66], [-8.74, 5.69, 32.51], [2.22, 3.26, 31.74], [1.77, 6.01, 30.91], [-0.7, 2.09, 29.52], [0.57, 3.99, 30.23], [-2.45, 10.38, 30.34]], "relaxed_positions_A": [[0.6, 8.6, 7.36], [-7.89, 4.77, 7.19], [1.58, 6.87, 7.2], [-1.02, 7.4, 7.65], [-4.96, 4.49, 8.01], [-3.62, 5.48, 7.94], [-0.95, 7.46, 9.23], [0.39, 8.45, 9.38], [-3.5, 5.57, 9.61], [-2.21, 8.04, 10.04], [-0.76, 6.08, 10.04], [-5.21, 4.31, 10.33], [-2.51, 6.3, 11.4], [1.57, 7.81, 11.75], [-7.0, 4.49, 11.75], [-4.25, 5.02, 12.02], [-1.04, 7.39, 12.51], [0.26, 8.35, 12.53], [-4.11, 5.12, 13.63], [-2.8, 6.08, 13.65], [0.4, 8.45, 14.14], [0.1, 5.66, 14.43], [-2.35, 8.98, 14.43], [-1.35, 7.16, 14.73], [-5.72, 3.93, 15.83], [-1.66, 5.42, 16.14], [-3.1, 7.37, 16.14], [-0.35, 7.9, 16.43], [-4.27, 5.0, 16.92], [-2.96, 5.96, 16.94], [-0.21, 8.0, 18.04], [-6.03, 3.7, 18.06], [-2.82, 6.07, 18.55], [-1.51, 8.55, 18.84], [-0.07, 6.6, 18.84], [-4.58, 4.77, 19.14], [-1.82, 6.81, 20.25], [-4.88, 3.03, 20.55], [-6.33, 4.99, 20.55], [-3.57, 5.51, 20.84], [-0.37, 7.89, 21.33], [-6.19, 3.58, 21.35], [-3.43, 5.62, 22.45], [-2.13, 6.58, 22.47], [-6.06, 3.67, 22.97], [0.76, 6.16, 23.22], [-1.68, 9.48, 23.23], [-0.67, 7.67, 23.57], [-5.07, 4.41, 24.66], [-1.02, 5.92, 24.93], [-2.4, 7.93, 24.96], [0.4, 8.31, 25.34], [-3.65, 5.6, 25.63], [-2.29, 6.52, 25.75], [0.5, 8.49, 26.98], [-5.37, 4.29, 26.95], [-2.23, 6.59, 27.34], [-0.87, 9.07, 27.57], [0.8, 7.22, 27.94], [-3.83, 5.41, 27.77], [-4.91, 8.6, 7.36], [3.13, 4.77, 7.19], [-3.93, 6.87, 7.2], [-6.54, 7.4, 7.65], [6.06, 4.49, 8.01], [-9.13, 5.48, 7.94], [2.95, 2.19, 9.23], [4.29, 3.17, 9.38], [0.4, 0.3, 9.61], [1.69, 2.77, 10.04], [-6.28, 6.08, 10.04], [5.82, 4.31, 10.33], [1.39, 1.03, 11.4], [-3.94, 7.81, 11.75], [4.03, 4.49, 11.75], [6.78, 5.02, 12.02], [-6.55, 7.39, 12.51], [4.16, 3.08, 12.53], [6.92, 5.12, 13.63], [1.1, 0.81, 13.65], [4.3, 3.18, 14.14], [-5.41, 5.66, 14.43], [1.55, 3.71, 14.43], [2.55, 1.89, 14.73], [5.31, 3.93, 15.83], [-7.17, 5.42, 16.14], [0.8, 2.1, 16.14], [3.55, 2.63, 16.43], [-2.65, 10.27, 16.92], [0.94, 0.69, 16.94], [3.69, 2.73, 18.04], [5.0, 3.7, 18.06], [1.08, 0.8, 18.55], [2.39, 3.28, 18.84], [-5.58, 6.6, 18.84], [6.45, 4.77, 19.14], [2.08, 1.54, 20.25], [-3.27, 8.31, 20.55], [4.7, 4.99, 20.55], [0.33, 0.24, 20.84], [-5.88, 7.89, 21.33], [4.84, 3.58, 21.35], [0.47, 0.35, 22.45], [1.77, 1.31, 22.47], [-4.45, 8.94, 22.97], [-4.75, 6.16, 23.22], [2.23, 4.22, 23.25], [-6.19, 7.65, 23.58], [5.93, 4.41, 24.64], [-6.53, 5.9, 24.92], [1.5, 2.64, 24.97], [-5.18, 8.33, 25.37], [0.25, 0.31, 25.59], [1.62, 1.23, 25.74], [4.3, 3.24, 27.01], [5.63, 4.23, 26.97], [-7.71, 6.5, 27.34], [3.0, 3.9, 27.68], [-4.88, 7.18, 27.94], [-2.15, 10.49, 27.67], [-1.01, 3.33, 7.36], [-2.38, 4.77, 7.19], [-0.03, 1.6, 7.2], [-2.64, 2.13, 7.65], [0.55, 4.49, 8.01], [1.89, 5.48, 7.94], [-2.56, 2.19, 9.23], [-1.22, 3.17, 9.38], [2.02, 5.57, 9.61], [-3.82, 2.77, 10.04], [4.75, 6.08, 10.04], [0.31, 4.31, 10.33], [3.0, 6.3, 11.4], [-0.04, 2.54, 11.75], [-1.49, 4.49, 11.75], [1.27, 5.02, 12.02], [-2.65, 2.11, 12.51], [-1.35, 3.08, 12.53], [1.41, 5.12, 13.63], [2.71, 6.08, 13.65], [-1.21, 3.18, 14.14], [5.61, 5.66, 14.43], [-3.97, 3.71, 14.43], [-2.96, 1.89, 14.73], [-0.21, 3.93, 15.83], [3.85, 5.42, 16.14], [2.41, 7.37, 16.14], [-1.96, 2.63, 16.43], [1.25, 5.0, 16.92], [2.55, 5.96, 16.94], [-1.82, 2.73, 18.04], [-0.51, 3.7, 18.06], [2.69, 6.07, 18.55], [-3.12, 3.28, 18.84], [-1.68, 1.33, 18.84], [0.94, 4.77, 19.14], [3.69, 6.81, 20.25], [0.63, 3.03, 20.55], [-0.81, 4.99, 20.55], [1.94, 5.51, 20.84], [-1.98, 2.61, 21.33], [-0.68, 3.58, 21.35], [2.08, 5.62, 22.45], [3.38, 6.58, 22.47], [-0.54, 3.68, 22.96], [-0.86, 0.88, 23.21], [-3.3, 4.21, 23.24], [-2.29, 2.38, 23.56], [0.46, 4.44, 24.63], [4.51, 5.91, 24.97], [-3.98, 2.64, 25.01], [-1.24, 3.09, 25.28], [1.89, 5.6, 25.66], [3.25, 6.5, 25.81], [-1.19, 3.35, 26.88], [0.12, 4.33, 26.88], [3.35, 6.52, 27.4], [-2.5, 3.9, 27.56], [-0.85, 1.98, 27.77], [1.67, 5.36, 27.79], [-2.98, 4.71, 40.7], [0.61, 7.39, 40.67], [-2.18, 2.45, 40.81], [-0.55, 5.35, 40.12], [-1.08, 8.04, 39.22], [-3.41, 3.94, 38.55], [-2.21, 6.05, 38.28], [-2.61, 1.7, 38.26], [-1.04, 8.11, 36.75], [-1.45, 3.72, 36.7], [-0.27, 5.81, 36.57], [-2.62, 1.69, 35.87], [-3.15, 4.34, 35.1], [-1.54, 7.27, 34.4], [2.79, 7.54, 34.3], [-0.81, 4.95, 34.25], [-3.22, 4.28, 32.72], [0.45, 6.96, 32.71], [-2.37, 2.06, 32.48], [-0.75, 4.94, 31.83], [-1.29, 7.6, 30.94], [-3.74, 3.49, 30.25], [-2.5, 5.59, 30.38], [4.33, 6.56, 30.33], [-6.12, 6.47, 40.7], [-2.52, 9.15, 40.67], [-5.32, 4.21, 40.81], [-3.69, 7.1, 40.12], [5.19, 4.52, 39.22], [-6.55, 5.7, 38.55], [-5.35, 7.8, 38.28], [-5.75, 3.46, 38.26], [5.23, 4.6, 36.75], [-4.58, 5.48, 36.7], [-3.41, 7.57, 36.57], [-5.76, 3.45, 35.87], [-6.29, 6.1, 35.1], [4.74, 3.73, 34.42], [-0.34, 9.32, 34.24], [-3.89, 6.74, 34.17], [-6.25, 6.06, 32.65], [-2.72, 8.8, 32.58], [-5.55, 3.79, 32.33], [-3.96, 6.83, 31.67], [4.89, 4.13, 30.88], [-7.11, 5.32, 30.25], [-5.72, 7.38, 30.2], [0.95, 8.35, 30.2], [0.16, 2.96, 40.7], [3.75, 5.63, 40.67], [0.95, 0.7, 40.81], [2.59, 3.59, 40.12], [2.05, 6.28, 39.22], [-0.27, 2.18, 38.55], [0.92, 4.29, 38.28], [-8.89, 5.21, 38.26], [2.1, 6.35, 36.75], [1.69, 1.97, 36.7], [2.87, 4.05, 36.57], [-8.89, 5.21, 35.87], [-0.02, 2.59, 35.1], [1.59, 5.45, 34.43], [5.91, 5.81, 34.29], [2.4, 3.15, 34.23], [-0.04, 2.57, 32.76], [3.52, 5.23, 32.7], [-8.62, 5.61, 32.54], [2.31, 3.25, 31.75], [1.88, 5.9, 30.94], [-0.79, 2.2, 29.46], [0.63, 3.94, 30.26], [-2.47, 10.61, 30.36]], "largest_force_eV_per_A": 0.065}, "run_times": ["structure search with the learned potential PET-MAD and D3 (252 atoms): 565 s on 16 vCPUs (AMD EPYC).", "r²SCAN+rVV10 potentials and edges of a bulk crystal in our DFT code (12 atoms): 7 s on 16 vCPUs (AMD EPYC).", "HSE06 band edges of a bulk crystal in our DFT code (12 atoms): 29 s on 16 vCPUs (Intel Xeon).", "r²SCAN+rVV10 relaxation of a slab in our DFT code, 3 runs (72 to 252 atoms): 92 to 715 s each on 16 vCPUs (AMD EPYC).", "r²SCAN+rVV10 single point of a slab in our DFT code (252 atoms): 427 s on 60 vCPUs (Intel Xeon).", "r²SCAN+rVV10 single point of a slab in our DFT code, 2 runs (72 to 180 atoms): 70 to 286 s each on 16 vCPUs (AMD EPYC)."]}